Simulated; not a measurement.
{"series": "Wet etching by F⁻, with 3 further water molecules: Ga(OH)₂(H₂O) bound to a metal through O", "what_changes": "the group that leaves", "about": "These values are gathered from the members' own records, and the series may have further members that aren't given here. A pair of members is compared in the methods that have both. The methods disagree on it if two put it in opposite orders, each by more than any stated margin, and it's otherwise too close to tell if one is within that margin. Signs are counted likewise. A percentage is null where the mean size is within the margin. Agreement between methods doesn't show that they're right.", "quantities": [{"quantity": "the free-energy barrier at 25 °C, in kJ/mol, as the largest rise from the separate reactants, their complex or an intermediate", "methods_and_checks": ["Each cluster is a free molecule, whose name gives the bond that breaks after a dash, or as atoms 1 and 2 of its SMILES, and one step's rate isn't a film's etch rate. The functionals' values are def2-TZVPD single points by PySCF 2.15.1, in SMD water unless another continuum is named, on B3LYP-D4's structures, which a learned potential proposed, and with B3LYP-D4's vibrations. Any CCSD(T) is Psi4 1.11's DLPNO, with MP2's correction to the basis limit and ωB97M-V's solvation. The separate reactants are the cluster alone, and the etchant with its waters, each at 1 mol/L but for water, which is pure. Every method's barrier is along the path whose top is the lowest found by ωB97M-V, though it may start from a minimum beside that path, and every method's highest free energy is on that same path, which needn't be the lowest by the other methods. These calculations missed their check against measurements. ωB97M-V's barriers are 13 kJ/mol (17%) off on average for molecules in water, and order 49 of 53 clearly different pairs rightly, but its differences are about as far off as the measured ones are large. Against films' etch rates it's 27 kJ/mol (30%) off for Si, Ge and their compounds, and 44 (54%) too low for metals' oxides. It orders only 24 of 35 clear pairs of films rightly, and wrongly makes nitride faster than silica in dilute HF, and Ge slower than Si in H₂O₂.", "A metal starts with at most four neighbours here, fewer than it has in many solids, and so may react far more easily than its film. Its levels include its uptake of water, which is taken to be fast, so they aren't like for like with a nonmetal's. It can take up only the case's own few waters, which it shares with any second metal, so it may still have too few."], "members": [{"member": "Ga(OH)₂(H₂O)–OIn(OH)₂(H₂O)", "note": "Binding first. The cluster's form has OH(Ga) and OH(Ga)(In) in place of the named form's O(Ga)(In) and OH₂(Ga), since none was found that is clearly lower by ωB97M-V.", "ωB97M-V": 26.1, "PBE0-D3(BJ)": 29.4, "r²SCAN-D4": 27.4, "LC-ωPBE-D3(BJ)": 29.9, "ωB97M-V in C-PCM": 27.0}, {"member": "Ga(OH)₂(H₂O)–OGa(OH)₂(H₂O)", "note": "Binding first. The cluster's form has OH(Ga) and OH(Ga)(Ga) in place of the named form's O(Ga)(Ga) and OH₂(Ga), since none was found that is clearly lower by ωB97M-V.", "ωB97M-V": 24.6, "PBE0-D3(BJ)": 31.8, "r²SCAN-D4": 22.1, "LC-ωPBE-D3(BJ)": 32.6, "ωB97M-V in C-PCM": 21.6}, {"member": "Ga(OH)₂(H₂O)–OZn(OH)(H₂O)₂", "note": "Binding first. The cluster's form has OH(Ga) and OH(Ga)(Zn) in place of the named form's O(Ga)(Zn) and OH₂(Ga), since none was found that is clearly lower by ωB97M-V.", "ωB97M-V": 27.8, "PBE0-D3(BJ)": 29.2, "r²SCAN-D4": 25.9, "LC-ωPBE-D3(BJ)": 34.4, "ωB97M-V in C-PCM": 17.1}, {"member": "Ga(OH)₂(H₂O)–OSn(OH)₃", "note": "Binding first.", "ωB97M-V": 22.6, "PBE0-D3(BJ)": 21.1, "r²SCAN-D4": 23.8, "LC-ωPBE-D3(BJ)": 19.8, "ωB97M-V in C-PCM": 24.4}], "agreement": {"margin": 4.0, "all methods": {"on_each_member's_sign": {"agree": 4, "disagree": 0}, "on_each_pair's_order": {"agree": 0, "disagree": 2, "too_close_to_tell": 4}}, "PBE0-D3(BJ) against ωB97M-V": {"on_each_member's_sign": {"agree": 4, "disagree": 0}, "on_each_pair's_order": {"agree": 1, "disagree": 0, "too_close_to_tell": 5}, "mean_difference": 2.6, "mean_absolute_difference_as_percent_of_the_mean_size": 13.3, "mean_absolute_difference_in_changes_between_members_as_percent_of_their_mean_size": null}, "r²SCAN-D4 against ωB97M-V": {"on_each_member's_sign": {"agree": 4, "disagree": 0}, "on_each_pair's_order": {"agree": 0, "disagree": 0, "too_close_to_tell": 6}, "mean_difference": -0.475, "mean_absolute_difference_as_percent_of_the_mean_size": 6.8, "mean_absolute_difference_in_changes_between_members_as_percent_of_their_mean_size": null}, "LC-ωPBE-D3(BJ) against ωB97M-V": {"on_each_member's_sign": {"agree": 4, "disagree": 0}, "on_each_pair's_order": {"agree": 1, "disagree": 0, "too_close_to_tell": 5}, "mean_difference": 3.9, "mean_absolute_difference_as_percent_of_the_mean_size": 21.0, "mean_absolute_difference_in_changes_between_members_as_percent_of_their_mean_size": null}, "ωB97M-V in C-PCM against ωB97M-V": {"on_each_member's_sign": {"agree": 4, "disagree": 0}, "on_each_pair's_order": {"agree": 0, "disagree": 1, "too_close_to_tell": 5}, "mean_difference": -2.75, "mean_absolute_difference_as_percent_of_the_mean_size": 16.2, "mean_absolute_difference_in_changes_between_members_as_percent_of_their_mean_size": null}}}, {"quantity": "the path's highest free energy above the separate reactants at 25 °C, in kJ/mol", "methods_and_checks": ["Each cluster is a free molecule, whose name gives the bond that breaks after a dash, or as atoms 1 and 2 of its SMILES, and one step's rate isn't a film's etch rate. The functionals' values are def2-TZVPD single points by PySCF 2.15.1, in SMD water unless another continuum is named, on B3LYP-D4's structures, which a learned potential proposed, and with B3LYP-D4's vibrations. Any CCSD(T) is Psi4 1.11's DLPNO, with MP2's correction to the basis limit and ωB97M-V's solvation. The separate reactants are the cluster alone, and the etchant with its waters, each at 1 mol/L but for water, which is pure. Every method's barrier is along the path whose top is the lowest found by ωB97M-V, though it may start from a minimum beside that path, and every method's highest free energy is on that same path, which needn't be the lowest by the other methods. These calculations missed their check against measurements. ωB97M-V's barriers are 13 kJ/mol (17%) off on average for molecules in water, and order 49 of 53 clearly different pairs rightly, but its differences are about as far off as the measured ones are large. Against films' etch rates it's 27 kJ/mol (30%) off for Si, Ge and their compounds, and 44 (54%) too low for metals' oxides. It orders only 24 of 35 clear pairs of films rightly, and wrongly makes nitride faster than silica in dilute HF, and Ge slower than Si in H₂O₂.", "A metal starts with at most four neighbours here, fewer than it has in many solids, and so may react far more easily than its film. Its levels include its uptake of water, which is taken to be fast, so they aren't like for like with a nonmetal's. It can take up only the case's own few waters, which it shares with any second metal, so it may still have too few."], "members": [{"member": "Ga(OH)₂(H₂O)–OIn(OH)₂(H₂O)", "ωB97M-V": -7.8, "PBE0-D3(BJ)": 4.4, "r²SCAN-D4": -18.0, "LC-ωPBE-D3(BJ)": 4.6, "ωB97M-V in C-PCM": -35.6}, {"member": "Ga(OH)₂(H₂O)–OGa(OH)₂(H₂O)", "ωB97M-V": 19.6, "PBE0-D3(BJ)": 25.9, "r²SCAN-D4": 6.0, "LC-ωPBE-D3(BJ)": 32.6, "ωB97M-V in C-PCM": -1.2}, {"member": "Ga(OH)₂(H₂O)–OZn(OH)(H₂O)₂", "ωB97M-V": 27.8, "PBE0-D3(BJ)": 27.6, "r²SCAN-D4": 15.0, "LC-ωPBE-D3(BJ)": 34.4, "ωB97M-V in C-PCM": 13.6}, {"member": "Ga(OH)₂(H₂O)–OSn(OH)₃", "ωB97M-V": -48.7, "PBE0-D3(BJ)": -35.9, "r²SCAN-D4": -64.1, "LC-ωPBE-D3(BJ)": -38.2, "ωB97M-V in C-PCM": -70.3}], "agreement": {"margin": 4.0, "all methods": {"on_each_member's_sign": {"agree": 2, "disagree": 1, "too_close_to_tell": 1}, "on_each_pair's_order": {"agree": 5, "disagree": 0, "too_close_to_tell": 1}}, "PBE0-D3(BJ) against ωB97M-V": {"on_each_member's_sign": {"agree": 3, "disagree": 1}, "on_each_pair's_order": {"agree": 5, "disagree": 0, "too_close_to_tell": 1}, "mean_difference": 7.78, "mean_absolute_difference_as_percent_of_the_mean_size": 30.3, "mean_absolute_difference_in_changes_between_members_as_percent_of_their_mean_size": 17.5}, "r²SCAN-D4 against ωB97M-V": {"on_each_member's_sign": {"agree": 4, "disagree": 0}, "on_each_pair's_order": {"agree": 6, "disagree": 0}, "mean_difference": -13.0, "mean_absolute_difference_as_percent_of_the_mean_size": 50.0, "mean_absolute_difference_in_changes_between_members_as_percent_of_their_mean_size": 6.4}, "LC-ωPBE-D3(BJ) against ωB97M-V": {"on_each_member's_sign": {"agree": 3, "disagree": 1}, "on_each_pair's_order": {"agree": 5, "disagree": 0, "too_close_to_tell": 1}, "mean_difference": 10.6, "mean_absolute_difference_as_percent_of_the_mean_size": 40.9, "mean_absolute_difference_in_changes_between_members_as_percent_of_their_mean_size": 8.2}, "ωB97M-V in C-PCM against ωB97M-V": {"on_each_member's_sign": {"agree": 3, "disagree": 0, "too_close_to_tell": 1}, "on_each_pair's_order": {"agree": 6, "disagree": 0}, "mean_difference": -21.1, "mean_absolute_difference_as_percent_of_the_mean_size": 81.2, "mean_absolute_difference_in_changes_between_members_as_percent_of_their_mean_size": 16.2}}}]}